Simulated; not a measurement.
{"series": "NH₂ replaced by X (3.0 per nm², or 2/3 for each (1×1) cell of the unreconstructed face), on β-Si₃N₄(10-10) with 4.5 NH₂ and 4.5 NH per nm²", "what_changes": "the halogen X", "about": "These values are gathered from the members' own records, and the series may have further members that aren't given here. A pair of members is compared in the methods that have both. The methods disagree on it if two put it in opposite orders, each by more than any stated margin, and it's otherwise too close to tell if one is within that margin. Signs are counted likewise. A percentage is null where the mean size is within the margin. Agreement between methods doesn't show that they're right.", "quantities": [{"quantity": "the mean energy of NH₂(surface) + HX(g) → X(surface) + NH₃(g), in eV", "methods_and_checks": ["r²SCAN+rVV10, on the lowest structures that a search on learned potentials and DFT's relaxations found. A mean or a change counts from the starting surface. RPBE, rev-vdW-DF2 and HSE06 are single points on the r²SCAN+rVV10 structures and lattice, and of those only rev-vdW-DF2 has dispersion. The cell keeps the untreated lattice, so a modified layer can be strained. Energies have no zero-point, thermal or spin–orbit terms, and none is a barrier. These values haven't been checked against measurements."], "members": [{"member": "F", "note": "The added atoms lie on the surface, and break none of its back bonds.", "r²SCAN+rVV10": -1.09, "RPBE": -1.14, "rev-vdW-DF2": -1.0, "HSE06": -1.09}, {"member": "Cl", "note": "The added atoms lie on the surface, and break none of its back bonds.", "r²SCAN+rVV10": -0.23, "RPBE": -0.24, "rev-vdW-DF2": -0.22, "HSE06": -0.23}, {"member": "Br", "note": "The added atoms lie on the surface, and break none of its back bonds.", "r²SCAN+rVV10": -0.06, "RPBE": -0.07, "rev-vdW-DF2": -0.07, "HSE06": -0.03}], "agreement": {"margin": 0.03, "all methods": {"on_each_member's_sign": {"agree": 2, "disagree": 0, "too_close_to_tell": 1}, "on_each_pair's_order": {"agree": 3, "disagree": 0}}, "RPBE against r²SCAN+rVV10": {"on_each_member's_sign": {"agree": 3, "disagree": 0}, "on_each_pair's_order": {"agree": 3, "disagree": 0}, "mean_difference": -0.0233, "mean_absolute_difference_as_percent_of_the_mean_size": 5.1, "mean_absolute_difference_in_changes_between_members_as_percent_of_their_mean_size": 3.9}, "rev-vdW-DF2 against r²SCAN+rVV10": {"on_each_member's_sign": {"agree": 3, "disagree": 0}, "on_each_pair's_order": {"agree": 3, "disagree": 0}, "mean_difference": 0.03, "mean_absolute_difference_as_percent_of_the_mean_size": 8.0, "mean_absolute_difference_in_changes_between_members_as_percent_of_their_mean_size": 9.7}, "HSE06 against r²SCAN+rVV10": {"on_each_member's_sign": {"agree": 2, "disagree": 0, "too_close_to_tell": 1}, "on_each_pair's_order": {"agree": 3, "disagree": 0}, "mean_difference": 0.01, "mean_absolute_difference_as_percent_of_the_mean_size": 2.2, "mean_absolute_difference_in_changes_between_members_as_percent_of_their_mean_size": 2.9}}}, {"quantity": "the rise of the vacuum level over the slab's inside, in eV", "methods_and_checks": ["r²SCAN+rVV10, on the lowest structures that a search on learned potentials and DFT's relaxations found. A mean or a change counts from the starting surface. RPBE, rev-vdW-DF2 and HSE06 are single points on the r²SCAN+rVV10 structures and lattice, and of those only rev-vdW-DF2 has dispersion. The cell keeps the untreated lattice, so a modified layer can be strained. Energies have no zero-point, thermal or spin–orbit terms, and none is a barrier. These values haven't been checked against measurements."], "members": [{"member": "F", "r²SCAN+rVV10": 0.96, "RPBE": 0.93, "rev-vdW-DF2": 0.93, "HSE06": 1.0}, {"member": "Cl", "r²SCAN+rVV10": 1.08, "RPBE": 1.06, "rev-vdW-DF2": 1.03, "HSE06": 1.1}, {"member": "Br", "r²SCAN+rVV10": 1.14, "RPBE": 1.11, "rev-vdW-DF2": 1.07, "HSE06": 1.15}], "agreement": {"margin": 0.03, "all methods": {"on_each_member's_sign": {"agree": 3, "disagree": 0}, "on_each_pair's_order": {"agree": 3, "disagree": 0}}, "RPBE against r²SCAN+rVV10": {"on_each_member's_sign": {"agree": 3, "disagree": 0}, "on_each_pair's_order": {"agree": 3, "disagree": 0}, "mean_difference": -0.0267, "mean_absolute_difference_as_percent_of_the_mean_size": 2.5, "mean_absolute_difference_in_changes_between_members_as_percent_of_their_mean_size": 5.6}, "rev-vdW-DF2 against r²SCAN+rVV10": {"on_each_member's_sign": {"agree": 3, "disagree": 0}, "on_each_pair's_order": {"agree": 3, "disagree": 0}, "mean_difference": -0.05, "mean_absolute_difference_as_percent_of_the_mean_size": 4.7, "mean_absolute_difference_in_changes_between_members_as_percent_of_their_mean_size": 22.2}, "HSE06 against r²SCAN+rVV10": {"on_each_member's_sign": {"agree": 3, "disagree": 0}, "on_each_pair's_order": {"agree": 3, "disagree": 0}, "mean_difference": 0.0233, "mean_absolute_difference_as_percent_of_the_mean_size": 2.2, "mean_absolute_difference_in_changes_between_members_as_percent_of_their_mean_size": 16.7}}}]}